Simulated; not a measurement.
{"series": "Adsorption of the hydrides of Ge, As, Se and Br on Si(100)-(2×1), with one H on each dimer atom", "what_changes": "the element", "about": "These values are gathered from the members' own records, and the series may have further members that aren't given here. A pair of members is compared in the methods that have both. The methods disagree on it if two put it in opposite orders, each by more than any stated margin, and it's otherwise too close to tell if one is within that margin. Signs are counted likewise. A percentage is null where the mean size is within the margin. Agreement between methods doesn't show that they're right.", "quantities": [{"quantity": "adsorption energy, in eV", "methods_and_checks": ["Plane-wave PAW DFT, with one adsorbate in a periodic slab's cell. A learned potential proposed the poses, r²SCAN+rVV10 relaxed the best, and the other functionals took its lowest structure, which they relaxed again on metals and left as it was elsewhere, so another form may be lower in them. Each value is for the lowest structure found in which the adsorbate stays whole, counted from the clean slab and the free adsorbate, and is negative for binding. A member that reacted in every start, or in effect in its lowest structure, is missing. Reactions weren't searched for and no barrier was calculated, so a member with no remark on a lower product may be only metastable too. Members can also differ in their cell, as each one's coverage shows, and unlike surfaces in their slab's thickness and in how fully they're ended."], "members": [{"member": "GeH4", "note": "0.8 per nm²; no bond to the surface; its class is unchecked against measurements", "r²SCAN+rVV10": -0.19, "rev-vdW-DF2": -0.19, "RPBE-D3": -0.18, "HSE06-D3": -0.3, "ωB97M-V": -0.27}, {"member": "AsH3", "note": "0.8 per nm²; no bond to the surface; its class is unchecked against measurements", "r²SCAN+rVV10": -0.18, "rev-vdW-DF2": -0.19, "RPBE-D3": -0.2, "HSE06-D3": -0.3, "ωB97M-V": -0.24}, {"member": "H2Se", "note": "0.8 per nm²; no bond to the surface; its class is unchecked against measurements", "r²SCAN+rVV10": -0.17, "rev-vdW-DF2": -0.17, "RPBE-D3": -0.19, "HSE06-D3": -0.27, "ωB97M-V": -0.21}, {"member": "HBr", "note": "0.8 per nm²; no bond to the surface; its class is unchecked against measurements", "r²SCAN+rVV10": -0.17, "rev-vdW-DF2": -0.17, "RPBE-D3": -0.17, "HSE06-D3": -0.26, "ωB97M-V": -0.19}], "agreement": {"margin": 0.05, "all methods": {"on_each_member's_sign": {"agree": 4, "disagree": 0}, "on_each_pair's_order": {"agree": 0, "disagree": 0, "too_close_to_tell": 6}}, "rev-vdW-DF2 against r²SCAN+rVV10": {"on_each_member's_sign": {"agree": 4, "disagree": 0}, "on_each_pair's_order": {"agree": 0, "disagree": 0, "too_close_to_tell": 6}, "mean_difference": -0.0025, "mean_absolute_difference_as_percent_of_the_mean_size": 1.4, "mean_absolute_difference_in_changes_between_members_as_percent_of_their_mean_size": null}, "RPBE-D3 against r²SCAN+rVV10": {"on_each_member's_sign": {"agree": 4, "disagree": 0}, "on_each_pair's_order": {"agree": 0, "disagree": 0, "too_close_to_tell": 6}, "mean_difference": -0.0075, "mean_absolute_difference_as_percent_of_the_mean_size": 7.0, "mean_absolute_difference_in_changes_between_members_as_percent_of_their_mean_size": null}, "HSE06-D3 against r²SCAN+rVV10": {"on_each_member's_sign": {"agree": 4, "disagree": 0}, "on_each_pair's_order": {"agree": 0, "disagree": 0, "too_close_to_tell": 6}, "mean_difference": -0.105, "mean_absolute_difference_as_percent_of_the_mean_size": 59.2, "mean_absolute_difference_in_changes_between_members_as_percent_of_their_mean_size": null}, "ωB97M-V against r²SCAN+rVV10": {"on_each_member's_sign": {"agree": 4, "disagree": 0}, "on_each_pair's_order": {"agree": 0, "disagree": 0, "too_close_to_tell": 6}, "mean_difference": -0.05, "mean_absolute_difference_as_percent_of_the_mean_size": 28.2, "mean_absolute_difference_in_changes_between_members_as_percent_of_their_mean_size": null}}}]}